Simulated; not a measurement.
{"film": "amorphous In–Ga–Zn oxide (In:Ga:Zn = 1:2:1)", "defect": "an oxygen vacancy", "series": "Oxygen vacancies in amorphous In–Ga–Zn oxide (In:Ga:Zn = 1:2:1), from site to site", "method": "Plane-wave PAW DFT in our DFT code, at the one k-point (¼, ¼, ¼) and at the film's own fixed lattice. r²SCAN found the structures, with the middle of a smooth cutoff at 330 eV in the searches and then at 540 eV. HSE06, DD-PBE0 and HISS are single points at those structures, at 510 eV. DD-PBE0 has 1/ε∞ = 0.287 of exact exchange, by the film's calculated ε∞, and HISS is a double range-separated hybrid. An even number of electrons was relaxed without spin, and then tested for a lower magnetic state in r²SCAN, but in the hybrids only at saddles with a narrow gap. \"HSE06, relaxed\" is no single point, but has each structure converged again in HSE06. At each charge DFT relaxed starting structures about the site, and for a full shell that stayed there a learned potential proposed more. The lowest form at the site was taken, which needn't be the lowest in the cell. Where hops were searched, it then settled, step by step, into any lower minimum that it reaches with its electrons kept, either over less than 0.2 eV or, if that minimum is no hop away, by a way no higher than its lowest hop. Values are for the settled form unless they say otherwise. A vacancy lies at that O site of the perfect film which is left over when all O are matched to those by the least movement, so it can move while trapped electrons stay on some of the same metals. An ionised one often settles at another site, and its main level then includes that move. Annealing, which wasn't done, would let an ionised one find lower sites and the glass close up further about it, and so raise its levels. A hop moves an O or H by over 1.5 Å to another site, or changes what an H is bonded to. It keeps any trapped electrons at every minimum and saddle on its way, and in r²SCAN has a barrier back of at least 0.15 eV. Its barrier is r²SCAN's highest saddle over the start, with no zero-point energy or correction for images. Where it has several, those within 0.1 eV of that one were tested too, and some lower ones, as where its prefactor is large. Its rate adds the waiting time over any of them that lengthens the wait by a quarter or more in some method. An untested one may still be the slowest. A rate is along that one way, and counts no time in any minimum but the start. A hop's end may fall further. A single hop may be undone, so these aren't the activation energies of diffusion. Climbing-image nudged elastic bands (NEBs) ran towards the likeliest neighbouring minima. A saddle was sought at each hump, and any that converged was relaxed down both sides, until saddles, or NEBs with no hump, joined the two ends, or a few rounds had run. The lowest hops found are given, with each sort of end in turn. Rates are from harmonic transition-state theory with quantum modes and no thermal expansion, times Skodje and Truhlar's tunnelling factor for a parabolic barrier. A prefactor is one saddle's rate divided by exp(−barrier/kT), so it includes the zero-point energy, which the barrier leaves out. Every method's rate has r²SCAN's prefactor, in which any other mode within 15 cm⁻¹ of zero counts as 15. The modes are the whole cell's, at the lower cutoff. Structures and charges are r²SCAN's. In, Ga and Zn count as bonded to O within 2.65, 2.35 and 2.5 Å, and to H within 2.45, 2.2 and 2.25. A bond to O is broken or made if it passes that by 0.15 Å on both sides. Coordinates are in Å from the O, the vacant site, the H or the middle of two H.", "film's_making": "The film is modelled by 8 cubic, periodic and stoichiometric cells of 171 atoms, with no surface and no hydrogen of their own. A learned potential cooled each from a melt, at 10 K/ps from 1,900 to 700 K, at no pressure. r²SCAN relaxed the cells to zero pressure, though a cube keeps a shear stress of about 1 GPa, and aged them: it put a vacancy (neutral, and +2) or a proton at each O, or a hydride beside each metal atom, relaxed, undid that and relaxed again, and kept any form that was over 0.04 eV lower with no O–O or metal–metal bond. A wider search can still find lower ones. A sputtered or ALD film isn't made so, and its structure may differ.", "known_errors": "At 34 sites r²SCAN's search was repeated with twice the effort and another seed. Of their 50 lowest barriers, 37 stayed within 0.05 eV. The rest moved by a median of 24%, and three several-fold, mostly as the defect began in another form. At the full cutoff and with opposite finite differences, 12 hops' r²SCAN prefactors moved by 0.08 of a decade (root mean square; 20%), but the harmonic approximation itself wasn't tested. Converged again in cells eight times as large, in r²SCAN at the lower cutoff, 61 barriers moved by 0.10 eV (root mean square; 12% of their mean), and most where the defect rearranges the film widely. Nine more had saddles whose filled level lay over r²SCAN's conduction edge or within 0.3 eV of it, and at least four of those ionised. Even with their electrons kept at the defect, the nine fell by 25% on average (17% in HSE06 at those structures), and two by over 75%. At the same structures, 31 r²SCAN barriers differed in VASP by 0.05 eV (root mean square; 6%). Against the RPA at the same structures, 36 barriers of defects with H were on average 12% lower in r²SCAN, and 7 to 8% in HSE06 and DD-PBE0, while HISS's scattered by 12%. For 24 of bare vacancies, the root mean square difference was 5% in HSE06 and DD-PBE0, 10% in r²SCAN and 14% in HISS. ", "lab_check": "We found no measured barrier or rate that is known to be this defect's, so these values are unchecked. Models of films' anneals and transistors' drift that were built on like calculations have missed their tests against measurements.", "cell": {"atoms": "In18 Ga36 Zn18 O99", "side_Å": 12.97, "film's_density_g/cm³": 5.66}, "site": "cell 4, site 139 (Ga3), an O that was chosen at random, apart from its cell's others", "charges": [{"charge": "+2", "start": {"vacant_O_site_in_the_perfect_film": {"its_metals_(and_how_many_O_each_has)": "Ga at 1.82 Å (4 O), Ga at 1.85 Å (4 O), Ga at 2.09 Å (5 O)", "Bader_charge_e": -1.32, "electron's_potential_energy_over_the_mean_at_O_eV": -0.16}}, "search": "10 relaxations at neighbouring places, 14 NEBs and 13 saddles", "hops": [{"hop": "the vacancy moves", "saddles_on_the_way": 1, "film's_change": {"furthest_move": "O by 1.59 Å", "move_over_0.5_Å": "9 O, 2 Ga, 1 In and 1 Zn", "bonds_broken": "1 In–O, 3 Ga–O and 1 Zn–O", "bonds_made": "1 In–O and 3 Ga–O"}, "saddle": {"its_unstable_mode_moves_most": "O", "moving_O's_metals": "Ga at 1.80 Å (4 O), Ga at 1.81 Å (5 O)", "atoms_within_3.5_Å_of_the_moving_O_xyz": "O 0.00 0.00 0.00; Ga -0.16 -0.75 1.63; Ga -0.22 1.49 -1.01; Ga 1.60 1.39 1.45; O 1.00 2.50 0.15; O 1.56 -0.42 2.18; O -0.38 -2.52 1.29; O 1.27 1.34 -2.20; O -1.61 0.02 2.42; O -0.91 -2.14 -1.78; O -1.77 2.33 -0.18; O -1.36 0.98 -2.49; Zn -2.55 1.20 1.17; Ga -1.52 -2.77 -0.16; Ga -1.83 -0.74 -2.61; In 2.79 -0.03 -2.05", "imaginary_wavenumber_cm⁻¹": 135}, "end": {"metals_about_the_emptied_site": "Ga2Zn"}, "end_over_the_start_eV": {"r²SCAN": -0.77, "HSE06": -0.8, "DD-PBE0": -0.76, "HISS": -0.7, "HSE06, relaxed": -0.8}, "barrier_eV": {"r²SCAN": 0.48, "HSE06": 0.49, "DD-PBE0": 0.51, "HISS": 0.52, "HSE06, relaxed": 0.5}, "barrier's_range_across_methods": {"eV": 0.04, "percent_of_their_mean": 8}, "repeats": [{"method": "Exact exchange with RPA correlation in our DFT code, on r²SCAN's orbitals, with a screening cutoff of 200 eV and at the same k-point and structures. The program warns of so coarse a mesh, but in one InGaZnO₄ cell a 2×2×2 one moved a level and two barriers by under 0.01 eV (about 1% of a barrier).", "barrier_eV": 0.51}], "zero-point_change_eV": -0.02, "rates": {"100 °C": {"prefactor_THz": 3.9, "log10_of_the_rate_per_second": {"r²SCAN": 6.1, "HSE06": 5.9, "DD-PBE0": 5.7, "HISS": 5.5, "HSE06, relaxed": 5.9}, "range_in_decades": 0.5}, "250 °C": {"prefactor_THz": 3.7, "log10_of_the_rate_per_second": {"r²SCAN": 7.9, "HSE06": 7.8, "DD-PBE0": 7.7, "HISS": 7.5, "HSE06, relaxed": 7.8}, "range_in_decades": 0.4}, "400 °C": {"prefactor_THz": 3.6, "log10_of_the_rate_per_second": {"r²SCAN": 8.9, "HSE06": 8.9, "DD-PBE0": 8.7, "HISS": 8.7, "HSE06, relaxed": 8.8}, "range_in_decades": 0.3}}}, {"hop": "the vacancy moves", "saddles_on_the_way": 1, "film's_change": {"furthest_move": "O by 1.79 Å", "move_over_0.5_Å": "5 O, 1 Ga and 1 In", "bonds_broken": "2 In–O, 2 Ga–O and 1 Zn–O", "bonds_made": "1 In–O and 2 Ga–O"}, "saddle": {"its_unstable_mode_moves_most": "O", "moving_O's_metals": "Ga at 1.75 Å (4 O), Zn at 1.80 Å (4 O)", "atoms_within_3.5_Å_of_the_moving_O_xyz": "O 0.00 0.00 0.00; Ga 0.72 -0.45 -1.53; Zn -1.46 0.29 1.00; O -0.81 -1.08 2.44; O -0.15 0.33 -2.97; O 0.62 -2.25 -1.91; O 2.52 -0.06 -1.69; O 1.98 2.30 0.02; Zn -1.68 1.40 -2.27; O -3.00 -1.13 0.79; Ga 0.81 -2.02 2.55", "imaginary_wavenumber_cm⁻¹": 102}, "end": {"metals_about_the_emptied_site": "GaZn2"}, "end_over_the_start_eV": {"r²SCAN": -0.64, "HSE06": -0.66, "DD-PBE0": -0.65, "HISS": -0.68, "HSE06, relaxed": -0.65}, "barrier_eV": {"r²SCAN": 0.49, "HSE06": 0.49, "DD-PBE0": 0.49, "HISS": 0.45, "HSE06, relaxed": 0.49}, "barrier's_range_across_methods": {"eV": 0.04, "percent_of_their_mean": 9}, "zero-point_change_eV": 0.0, "rates": {"100 °C": {"prefactor_THz": 22.0, "log10_of_the_rate_per_second": {"r²SCAN": 6.7, "HSE06": 6.7, "DD-PBE0": 6.8, "HISS": 7.3, "HSE06, relaxed": 6.7}, "range_in_decades": 0.6}, "250 °C": {"prefactor_THz": 24.0, "log10_of_the_rate_per_second": {"r²SCAN": 8.6, "HSE06": 8.7, "DD-PBE0": 8.7, "HISS": 9.0, "HSE06, relaxed": 8.7}, "range_in_decades": 0.4}, "400 °C": {"prefactor_THz": 25.0, "log10_of_the_rate_per_second": {"r²SCAN": 9.7, "HSE06": 9.7, "DD-PBE0": 9.7, "HISS": 10.0, "HSE06, relaxed": 9.7}, "range_in_decades": 0.3}}}, {"hop": "the vacancy moves", "saddles_on_the_way": 1, "film's_change": {"furthest_move": "O by 3.21 Å", "move_over_0.5_Å": "4 O, 3 Ga and 1 In", "bonds_broken": "2 In–O, 5 Ga–O and 2 Zn–O", "bonds_made": "1 In–O and 4 Ga–O"}, "saddle": {"its_unstable_mode_moves_most": "Ga", "moving_O's_metals": "Ga at 1.82 Å (4 O), Ga at 1.91 Å (5 O)", "atoms_within_3.5_Å_of_the_moving_O_xyz": "O 0.00 0.00 0.00; Ga -0.63 -1.70 -0.05; Ga -0.29 1.57 1.06; Ga 1.68 1.61 -1.23; O 1.14 2.42 0.26; O -2.49 -1.20 0.18; O 0.41 -2.44 1.29; Zn 0.85 -0.97 2.48; O 1.10 0.87 2.49; O -1.72 2.34 -0.12; O 0.29 1.95 -2.38; O 3.00 0.38 -0.97; Zn -3.19 0.03 -1.31", "imaginary_wavenumber_cm⁻¹": 93}, "end": {"metals_about_the_emptied_site": "Ga2Zn"}, "end_over_the_start_eV": {"r²SCAN": -1.08, "HSE06": -1.21, "DD-PBE0": -1.19, "HISS": -1.25, "HSE06, relaxed": -1.2}, "barrier_eV": {"r²SCAN": 0.82, "HSE06": 0.84, "DD-PBE0": 0.88, "HISS": 0.94, "HSE06, relaxed": 0.8}, "barrier's_range_across_methods": {"eV": 0.14, "percent_of_their_mean": 16}, "zero-point_change_eV": -0.05, "rates": {"100 °C": {"prefactor_THz": 49.0, "log10_of_the_rate_per_second": {"r²SCAN": 2.6, "HSE06": 2.3, "DD-PBE0": 1.8, "HISS": 1.0, "HSE06, relaxed": 2.8}, "range_in_decades": 1.9}, "250 °C": {"prefactor_THz": 41.0, "log10_of_the_rate_per_second": {"r²SCAN": 5.7, "HSE06": 5.5, "DD-PBE0": 5.1, "HISS": 4.6, "HSE06, relaxed": 5.9}, "range_in_decades": 1.3}, "400 °C": {"prefactor_THz": 38.0, "log10_of_the_rate_per_second": {"r²SCAN": 7.4, "HSE06": 7.3, "DD-PBE0": 7.0, "HISS": 6.5, "HSE06, relaxed": 7.6}, "range_in_decades": 1.0}}}]}, {"charge": "0", "start": {"vacant_O_site_in_the_perfect_film": {"its_metals_(and_how_many_O_each_has)": "Ga at 1.82 Å (4 O), Ga at 1.85 Å (4 O), Ga at 2.09 Å (5 O)", "Bader_charge_e": -1.32, "electron's_potential_energy_over_the_mean_at_O_eV": -0.16}, "trapped_electrons": {"in_a_bond_whose_level_is_mixed_with_r²SCAN's_highest_valence_state,_or_lies_under_it": "Ga with 3 O (and gains 0.66 e), Ga with 3 O (and gains 0.56 e)", "closest_of_those_metals": "Ga–Ga at 2.52 Å, against 3.19 in the perfect film"}}, "search": "11 relaxations at neighbouring places, 12 NEBs and 16 saddles", "ionising": "It can give electrons to the conduction band. In r²SCAN the lowest such way found has its top 0.66 eV over the start. That is only an upper bound, and has no rate, since the band lies well over its true edge at this k-point. That way is lower than any hop that was found at this charge, so in r²SCAN it would probably ionise first.", "hops": [{"hop": "the vacancy moves", "saddles_on_the_way": 1, "film's_change": {"furthest_move": "O by 2.80 Å", "move_over_0.5_Å": "2 O and 1 Ga", "bonds_broken": "2 In–O and 2 Zn–O", "bonds_made": "3 Ga–O"}, "saddle": {"its_unstable_mode_moves_most": "O", "moving_O's_metals": "Ga at 1.81 Å (4 O), In at 2.23 Å (5 O), Ga at 2.29 Å (5 O)", "atoms_within_3.5_Å_of_the_moving_O_xyz": "O 0.00 0.00 0.00; Ga -0.06 0.77 1.63; In -0.70 -1.94 -0.86; Ga -0.52 1.18 -1.89; O -0.69 -0.56 -2.47; O -2.03 0.79 1.80; O 1.28 1.64 -2.03; O -1.73 2.26 -1.02; O 1.06 -0.02 2.89; Ga 1.60 2.77 0.71; O -3.01 -1.48 -0.81; In -3.10 -0.98 1.25", "imaginary_wavenumber_cm⁻¹": 202}, "end": {"trapped_electrons": {"of_the_highest_filled_level": "In with 4 O has 23% (and gains 0.79 e), Zn with 3 O has 17% (and gains 0.38 e)", "closest_of_those_metals": "In–Zn at 2.68 Å, against 3.49 in the perfect film"}, "metals_about_the_emptied_site": "In2GaZn"}, "end_over_the_start_eV": {"r²SCAN": 0.1, "HSE06": 0.02, "DD-PBE0": 0.01, "HISS": 0.02, "HSE06, relaxed": 0.01}, "barrier_eV": {"r²SCAN": 2.2, "HSE06": 2.41, "DD-PBE0": 2.48, "HISS": 2.65, "HSE06, relaxed": 2.41}, "barrier's_range_across_methods": {"eV": 0.46, "percent_of_their_mean": 19}, "zero-point_change_eV": -0.05, "rates": {"100 °C": {"prefactor_THz": 110.0, "log10_of_the_rate_per_second": {"r²SCAN": -15.6, "HSE06": -18.5, "DD-PBE0": -19.5, "HISS": -21.8, "HSE06, relaxed": -18.5}, "range_in_decades": 6.2}, "250 °C": {"prefactor_THz": 95.0, "log10_of_the_rate_per_second": {"r²SCAN": -7.2, "HSE06": -9.2, "DD-PBE0": -9.9, "HISS": -11.6, "HSE06, relaxed": -9.2}, "range_in_decades": 4.4}, "400 °C": {"prefactor_THz": 91.0, "log10_of_the_rate_per_second": {"r²SCAN": -2.5, "HSE06": -4.1, "DD-PBE0": -4.6, "HISS": -5.9, "HSE06, relaxed": -4.1}, "range_in_decades": 3.4}}, "notes": ["At the saddle, in r²SCAN, HSE06, DD-PBE0, HISS and relaxed HSE06, two electrons are unpaired, though the structure was found without spin.", "At the saddle, the program warns of unconfirmed_state in HSE06, DD-PBE0 and HISS."]}]}], "note_on_the_runs": "A run of rough relaxations has up to four, with the time of all and the steps of the longest.", "run_times": ["rough r²SCAN relaxations of a search, in our DFT code, 6 runs (170 atoms): 192 to 587 s each on 8 vCPUs (AMD EPYC, Intel Xeon).", "rough r²SCAN bands, with their saddles and descents, in our DFT code, 26 runs (170 atoms): 83 to 1,740 s each on 8 vCPUs (AMD EPYC, Intel Xeon).", "r²SCAN saddle search and single point, in our DFT code, 5 runs (170 atoms): 284 to 893 s each on 8 vCPUs (AMD EPYC).", "single points in HSE06, DD-PBE0, HISS, with the search for lower states, in our DFT code, 8 runs (170 atoms): 39 to 198 s each on one H200.", "HSE06 saddle search and single point, in our DFT code, 4 runs (170 atoms): 28 to 186 s each on one H200.", "r²SCAN relaxation and single point, in our DFT code, 4 runs (170 atoms): 253 to 283 s each on 8 vCPUs (AMD EPYC, Intel Xeon).", "HSE06 relaxation and single point, in our DFT code, 4 runs (170 atoms): 20 to 27 s each on one H200.", "the whole cell's rough r²SCAN force constants, by finite differences, in our DFT code, 6 runs (170 atoms): 181 to 237 s each on one H200.", "single point with r²SCAN, then the RPA, in our DFT code, 2 runs (170 atoms): 95 to 107 s each on one H200."]}